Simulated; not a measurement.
{"formula": "NpP2S6", "space_group": "P4_2/m", "property": "Bader charges", "method": {"name": "r²SCAN+rVV10, with Bader's analysis of the density", "program": "our DFT code", "known_error": "In our tests on over 100 crystals, our DFT code's and VASP's mean charges of an element differed by 0.01 e in the median, and by about 0.3 e at most, in perchlorates, where our DFT code's match a calculation with all the electrons."}, "notes": ["Sites are numbered by element in the order of the structure's list, and are given only where an element's atoms differ by 0.05 e or more.", "A range is over the atoms of one site, which the magnetic order or its distortion makes unlike.", "A Bader charge is not an oxidation state: in a salt it's usually smaller, and in an alloy it also counts how the atoms share the space.", "Our own script averages the atoms' charges, and gives any maximum of the density on a bond between two like atoms of a non-metal or metalloid to those atoms.", "The values leave out spin–orbit coupling.", "The remaining notes are on the crystal's structure and ground state.", "A partly filled 5f shell has several states in r²SCAN, and a calculation can end in one that is up to 0.1 eV per atom above the lowest, with another gap and another ranking of the magnetic orders.", "The ground state's moments on neptunium are the spins alone, without the orbital moments that spin–orbit coupling brings. The real moments on neptunium, and their order, may be quite different, or they may vanish.", "r²SCAN puts the filled 5f levels of neptunium too high and the empty ones too low, so the real gap may be much wider than r²SCAN's.", "r²SCAN+rVV10 can choose the wrong magnetic order, or give one to a crystal that really has none."], "caution": "The crystal's structure or ground state is in some doubt; see the notes after the results.", "values": {"mean_charges_e": {"Np": 2.07, "P": 1.38, "S": -0.8}, "charges_of_unlike_sites_e": {"P": {"from": 1.34, "to": 1.41}, "S1": -0.82, "S2": -0.79}, "mean_basin_volumes_Å3": {"Np": 18.7, "P": 10.6, "S": 30.1}}, "structure": {"cell": {"a": 6.828, "c": 9.735}, "sites": [["Np", "2e", 0, 0, 0.25], ["P", "4j", 0.0606, 0.3472, 0], ["S", "4j", 0.1812, 0.8282, 0], ["S", "8k", 0.2188, 0.3184, 0.1731]], "relaxed_in": "r²SCAN+rVV10", "starting_structure": "a guess, made by putting other elements into another crystal's structure, and relaxing or resizing it with learned potentials"}, "ground_state": {"method": "r²SCAN+rVV10", "program": "our DFT code", "energy_above_hull_meV_per_atom": 10, "magnetic_order": "antiferromagnetic"}, "notes_on_the_results": {"notes": ["The basins leave out 3% of the cell, where the density is under 0.001 electrons per bohr³.", "The remaining notes are on the crystal's structure and ground state.", "In its magnetic order, a distortion strains the crystal by up to 2.3% and shifts atoms by up to 0.07 Å, which is averaged out in the structure that is given."]}, "run_times": {"this_property": ["Our DFT code, r²SCAN+rVV10 single point with Bader charges (36 atoms, 64 k-points, spin-polarised): 4.5 min on 16 vCPUs (Intel Xeon)."]}}